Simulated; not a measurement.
{"property": "how strain changes a point defect's energies", "host": "zinc-blende GaAs", "formula": "GaAs", "defect": "Te on a site of As paired with Zn on a site of Ga", "symbol": "Te_As–Zn_Ga", "method": "Plane-wave PAW DFT, in a supercell of 256 sites with one k-point away from Γ, Gaussian smearing of 0.01 eV and no symmetry, at 0 K and without vibrations, dispersion or spin–orbit coupling. Each charge starts from its own lowest site, structure and spin, which a search of many sites, rebonded shapes and random moves had found in r²SCAN and HSE06, without strain and with an older build. HSE06 relaxed the atoms to 0.005 eV/Å without strain, and to 0.01 at each strain of the series. DD-r²SCAN and r²SCAN each moved the atoms again, without strain. Each method has its own lattice and elastic constants, and its cutoff's middle is 390 eV in HSE06, 450 eV in DD-r²SCAN and 450 eV in r²SCAN. DD-r²SCAN is a dielectric-dependent global hybrid on r²SCAN, whose 8.6% of exact exchange is the inverse of r²SCAN's optical permittivity. G₀W₀ gives only the slope of the host's gap, on r²SCAN's orbitals and lattice and among 6×6×6 k-points, and warned that its gap or screening isn't converged. Each relaxed cell was searched for lower electronic states. A strained one starts from the unstrained structure and magnetic order, so another form may come lower under strain. Dipoles come from the stress less the perfect supercell's, averaged over the defect's own symmetry.", "known_error": "Against measurements, and as a share of their mean size, HSE06 missed the volumes of 12 dopants in Si, Ge, GaAs and diamond by 20% on average, the pressure shifts of 16 levels in Si, Ge, GaAs and InP by 19%, and the traceless dipoles of 6 defects in Si and diamond by 26%, with every clear sign right. Most of those levels' shifts are largely the band's own. No other host was checked, and so no oxide or nitride.", "definitions": "Strain and stress are positive in tension. The conventional cell's a lies along x and its b in the plane of x and y, and tensors are listed as xx, yy, zz, yz, xz and xy. The elastic dipole is minus the formation energy's slope in the strain, with the atoms' chemical potentials fixed. The relaxation volume is that energy's slope in the pressure, where 1 Å³ is 6.24 meV/GPa. It's the crystal's change of volume at a fixed number of sites. An atom's listed neighbours are only its nearest, and may leave out bonds that are over about a tenth longer. Under biaxial strain the crystal is a film on the named plane with a free face, and under uniaxial stress a bar along the named direction with free sides, both by linear elasticity. Slopes are for the printed orientation under each equivalent plane or direction. The series takes at each sign the one that lowers the energy most, as if the defect could turn.", "notes": [], "host_crystal": {"space_group": "F-43m", "a_b_c_Å": {"HSE06": [5.684, 5.684, 5.684], "DD-r²SCAN": [5.658, 5.658, 5.658], "r²SCAN": [5.668, 5.668, 5.668]}, "volume_per_atom_Å3": {"HSE06": 22.95, "DD-r²SCAN": 22.64, "r²SCAN": 22.76}, "bulk_modulus_GPa": {"HSE06": 72, "DD-r²SCAN": 75, "r²SCAN": 72}, "elastic_constants_in_HSE06_GPa": {"C11": 117, "C12": 50, "C44": 60}, "band_gap_eV": {"HSE06": 1.28, "DD-r²SCAN": 1.4, "r²SCAN": 0.96}, "gap_under_pressure_meV_per_GPa": {"HSE06": 117.0, "DD-r²SCAN": 113.9, "r²SCAN": 110.7, "G₀W₀": 123.9}}, "states": [{"charge": 0, "net_spin_μB": 0, "structure_in_HSE06": {"point_group_within_0.04_Å": "3m", "in_words": "One Te has 3 Ga at 2.66 Å and 1 Zn at 2.69 Å, and lies on a site of As, which in the perfect crystal has 4 neighbours at a mean 2.46 Å. One Zn has 3 As at 2.42 Å and 1 Te at 2.69 Å, and lies 0.23 Å from a site of Ga, which in the perfect crystal has 4 neighbours at a mean 2.46 Å.", "nearest_atoms_Å": ["Te 0.78 0.78 -0.78", "Zn -0.78 -0.78 0.78", "As -2.08 -2.08 -0.79", "As 0.79 -2.08 2.08", "As -2.08 0.79 2.08", "Ga 2.31 -0.75 -2.32", "Ga -0.75 2.32 -2.32", "Ga 2.32 2.31 0.75"]}, "Bader_charges_and_volumes_in_HSE06": "Te -0.61 e and 36.8 Å³; Zn +0.60 e and 15.7 Å³; the perfect host's As -0.82 e and 29.4 Å³; the perfect host's Ga +0.82 e and 16.5 Å³", "elastic_dipole_eV": {"HSE06": [5.1, 5.1, 5.1, 0.3, 0.3, -0.3], "DD-r²SCAN": [5.2, 5.2, 5.2, 0.3, 0.3, -0.3], "r²SCAN": [5.0, 5.0, 5.0, 0.2, 0.2, -0.2]}, "relaxation_volume_Å3": {"HSE06": 11.4, "DD-r²SCAN": 11.2, "r²SCAN": 11.1}, "slopes_of_the_formation_energy": {"meV_per_%_of_biaxial_strain": {"(0 0 1), (0 1 0), (1 0 0)": {"HSE06": -59, "DD-r²SCAN": -60, "r²SCAN": -57}}, "meV_per_%_of_strain_under_uniaxial_stress": {"[1 1 0], [1 0 -1], [0 1 -1]": {"HSE06": -26, "DD-r²SCAN": -27, "r²SCAN": -26}, "[1 -1 0], [0 1 1], [1 0 1]": {"HSE06": -32, "DD-r²SCAN": -32, "r²SCAN": -31}}}}], "agreement_of_the_methods": "Each of the defect's volumes and slopes has 3 methods. Of the 4 that aren't close to zero, they agree on every sign, and their range is a median 4% of the largest size.", "series_in_HSE06": {"hydrostatic_pressure": {"volume_change_%": [-1.5, 0.0, 1.5], "pressure_GPa": [1.12, 0.0, -1.04], "band_gap_eV": [1.413, 1.285, 1.158], "charge_0": {"change_in_formation_energy_meV": [78, 0, -76], "mean_distance_from_Te_to_its_3_nearest_Ga_Å": [2.645, 2.658, 2.671], "mean_distance_from_Zn_to_its_3_nearest_As_Å": [2.41, 2.422, 2.435]}}, "biaxial_strain_on_(0 0 1)_unless_another_is_named": {"strain_%": [-2.0, -1.0, 0.0, 1.0, 2.0], "stress_GPa": [-2.67, -1.29, 0.0, 1.2, 2.32], "volume_change_per_unit_strain": 1.15, "band_gap_eV": [1.392, 1.342, 1.285, 1.114, 0.947], "charge_0": {"change_in_formation_energy_meV": [115, 58, 0, -60, -120], "mean_distance_from_Te_to_its_3_nearest_Ga_Å": [2.639, 2.648, 2.658, 2.668, 2.678], "mean_distance_from_Zn_to_its_3_nearest_As_Å": [2.404, 2.413, 2.422, 2.432, 2.442]}}, "uniaxial_stress_along_[1 1 0]_unless_another_is_named": {"strain_%": [-1.0, 0.0, 1.0], "stress_GPa": [-1.25, 0.0, 1.19], "volume_change_per_unit_strain": 0.56, "band_gap_eV": [1.27, 1.285, 1.2], "charge_0": {"direction": ["[1 1 0]", null, "[1 -1 0]"], "change_in_formation_energy_meV": [26, 0, -32], "mean_distance_from_Te_to_its_3_nearest_Ga_Å": [2.655, 2.658, 2.665], "mean_distance_from_Zn_to_its_3_nearest_As_Å": [2.42, 2.422, 2.429]}}}, "run_times": ["HSE06 relaxation and search for lower states of the perfect supercell, in the DFT code (256 atoms): 90 s on one H200.", "HSE06 relaxation and search for lower states, in the DFT code (256 atoms): 106 s on one H100.", "HSE06 relaxations and searches for lower states under strain of the perfect supercell, in the DFT code, 4 runs (256 atoms): 169 to 311 s each on one H200.", "HSE06 relaxations and searches for lower states under strain, in the DFT code (256 atoms): 755 s on one H100.", "DD-r²SCAN relaxation and search for lower states of the perfect supercell, in the DFT code (256 atoms): 122 s on one H200.", "DD-r²SCAN relaxation and search for lower states, in the DFT code (256 atoms): 140 s on one H100.", "r²SCAN relaxation and search for lower states of the perfect supercell, in the DFT code (256 atoms): 281 s on 32 vCPUs (AMD EPYC).", "r²SCAN relaxation and search for lower states, in the DFT code (256 atoms): 533 s on 32 vCPUs (AMD EPYC 9755)."]}